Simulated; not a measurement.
{"formula": "Rb2Ta(IO3)6", "space_group": "R-3", "property": "Bader charges", "method": {"name": "r²SCAN, with Bader's analysis of the density", "program": "our DFT code", "known_error": "In our tests on over 100 crystals, our DFT code's and VASP's mean charges of an element differed by 0.01 e in the median, and by about 0.3 e at most, in perchlorates, where our DFT code's match a calculation with all the electrons."}, "notes": ["Sites are numbered by element in the order of the structure's list, and are given only where an element's atoms differ by 0.05 e or more.", "A Bader charge is not an oxidation state: in a salt it's usually smaller, and in an alloy it also counts how the atoms share the space.", "Our own script averages the atoms' charges, and gives any maximum of the density on a bond between two like atoms of a non-metal or metalloid to those atoms.", "Electrons between the atoms, as in an electride, count as an atom's unless the density has a maximum there.", "The values leave out spin–orbit coupling."], "caution": "The crystal's structure or ground state is in some doubt; see the notes after the results.", "structure": {"cell": {"a": 11.535, "c": 11.52}, "sites": [["Rb", "6c", 0, 0, 0.3332], ["Ta", "3a", 0, 0, 0], ["I", "18f", 0.0152, 0.3981, 0.7766], ["O", "18f", 0.0469, 0.5787, 0.3608], ["O", "18f", 0.0651, 0.5421, 0.1247], ["O", "18f", 0.0639, 0.159, 0.1025]], "relaxed_in": "r²SCAN", "starting_structure": "a guess, made by putting other elements into another crystal's structure, and relaxing or resizing it with learned potentials"}, "values": {"mean_charges_e": {"Rb": 0.9, "Ta": 2.98, "I": 2.62, "O": -1.14}, "charges_of_unlike_sites_e": {"O1": -1.13, "O2": -1.11, "O3": -1.19}, "mean_basin_volumes_Å3": {"Rb": 25.2, "Ta": 9.3, "I": 17.2, "O": 15.5}}, "ground_state": {"method": "r²SCAN", "program": "our DFT code", "energy_above_hull_meV_per_atom": 45, "magnetic_order": "none"}, "notes_on_the_results": {"notes": ["The remaining notes are on the crystal's structure and ground state.", "The ground state's Fermi level lies about 0.2 eV above a gap of about 3.3 eV, with 1 electron between them for every 27 atoms. A functional without exact exchange, or a high symmetry, can spread out a carrier that the real crystal traps."]}, "run_times": {"this_property": ["Our DFT code, r²SCAN single point with Bader charges (27 atoms, 250 k-points, spin-polarised): 3.4 min on 16 vCPUs (Intel Xeon)."]}}